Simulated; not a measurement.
{"formula": "Na2PTe3", "space_group": "C2/m", "property": "orbital make-up of the electronic states", "method": {"name": "r²SCAN+rVV10, with Löwdin's projections of the states", "program": "our DFT code", "known_error": "In our tests on 61 crystals, our DFT code and VASP agreed within 0.05 eV on a centre and 1 point on a share nine times in ten, but another choice of orbitals often changes a share by 10 to 60% of itself, and typically moves a centre by 0.1 eV, or by 0.3 for an early metal's d and 0.7 for a metal's p."}, "notes": ["Our DFT code projects the states on free atoms' orbitals, made orthogonal by Löwdin's method, and our own script averages over energy, so counts and shares are approximate.", "A shell's centre is the mean energy of the middle 80% of its filled states, over all its element's atoms, and its marks are the means around their 10% and 90% points. Its count includes its share of the bonds, so a formally empty shell has one too.", "Energies are from the valence-band top, and states are counted down to −17 eV. A shell may have gaps between its marks, so its centre is a mean and needn't be a level. Weight in a distant band can pull a mark far out, and the centre too.", "The shares of the highest filled and the lowest empty state are means over any states that are degenerate with them. Those within 0.3 eV can differ, since a flatter band nearby can outweigh that state.", "The rest of the states lies in shells that aren't named, such as most elements' outer s, or in no orbital, as between the atoms. Most metals' empty p shells aren't projected on, so their neighbours' counts and shares take in part of that weight.", "These states are calculated without spin–orbit coupling, which would split Te 5p.", "The remaining notes are on the crystal's structure and ground state.", "Without spin–orbit coupling, a narrow gap in r²SCAN+rVV10 of a compound of Sb, Te, Hg or Tl can be too wide as well as too narrow."], "structure": {"cell": {"a": 7.566, "b": 12.683, "c": 8.242, "beta": 105.42}, "sites": [["Na", "4g", 0, 0.1603, 0], ["Na", "4h", 0, 0.3251, 0.5], ["P", "4i", 0.4542, 0, 0.8534], ["Te", "4i", 0.2701, 0, 0.2485], ["Te", "8j", 0.2252, 0.3402, 0.2274]], "relaxed_in": "r²SCAN+rVV10", "starting_structure": "a guess, made by putting other elements into another crystal's structure, and relaxing or resizing it with learned potentials"}, "values": {"filled_shells": {"P 3p": {"electrons_per_atom": 3.2, "centre_eV": -5.7, "lower_mark_eV": -11.0, "upper_mark_eV": -2.9}, "Te 5s": {"electrons_per_atom": 1.8, "centre_eV": -10.41, "lower_mark_eV": -12.4, "upper_mark_eV": -6.5}, "Te 5p": {"electrons_per_atom": 4.6, "centre_eV": -1.82, "lower_mark_eV": -4.7, "upper_mark_eV": -0.5}}, "shares_within_0.3_eV_of_the_valence_band_top_percent": {"Te 5p": 99, "the rest": 1}, "shares_within_0.3_eV_of_the_conduction_band_bottom_percent": {"Te 5p": 58, "P 3p": 5, "Te 5s": 3, "the rest": 34}, "shares_of_the_highest_filled_state_percent": {"Te 5p": 99}, "shares_of_the_lowest_empty_state_percent": {"Te 5p": 56, "P 3p": 5, "Te 5s": 2, "the rest": 36}}, "ground_state": {"method": "r²SCAN+rVV10", "program": "our DFT code", "energy_above_hull_meV_per_atom": 46, "magnetic_order": "none"}, "notes_on_the_results": {"notes": ["The remaining notes are on the crystal's structure and ground state.", "Another structure of this formula, one built by analogy with a form of Na₂PSe₃, in space group Cmce, lies 16 meV per atom below the crystal."]}, "run_times": {"this_property": ["Our DFT code, r²SCAN+rVV10 single point with density of states (12 atoms, 4×4×4 k-mesh, 567-point k-mesh for the density of states): 33 s on 16 vCPUs (Intel Xeon)."]}}